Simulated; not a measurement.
{"film": "amorphous In–Ga–Zn oxide (In:Ga:Zn = 4:1:1)", "defect": "an added N₂ molecule", "series": "N₂ molecules in amorphous In–Ga–Zn oxide (In:Ga:Zn = 4:1:1), from site to site", "method": "Plane-wave PAW DFT in our DFT code, at the one k-point (¼, ¼, ¼) and at the film's own fixed lattice. r²SCAN found the structures, with the middle of a smooth cutoff at 330 eV in the searches and then at 540 eV. HSE06, DD-PBE0 and HISS are single points at those structures, at 510 eV. DD-PBE0 has 1/ε∞ = 0.257 of exact exchange, by the film's calculated ε∞, and HISS is a double range-separated hybrid. An even number of electrons was relaxed without spin, and then tested for a lower magnetic state in r²SCAN, but not in the hybrids. \"HSE06, relaxed\" is no single point, but has each structure converged again in HSE06. At each charge DFT relaxed starting structures about the site. Where a first round of those gave a form of the wanted sort, with an even number of electrons, a learned potential proposed more. The lowest form of that sort was taken, which needn't be the lowest in the cell. Where hops were searched, it then settled, step by step, into any lower minimum that it reaches with its charge kept, either over less than 0.2 eV or, if that minimum is no hop away, by a way no higher than its lowest hop. The film wasn't annealed about it. Only whole, neutral N₂ was searched. The first starts lay within about 3.5 Å of the chosen O, and were followed wherever they relaxed to. No dispersion correction was added, which would lower a molecule's energy in the film. Its turning and rattling are treated as harmonic vibrations, which is crude in a wide void. A formation energy counts from the free molecule at rest. The edges are from a 2×2×2 mesh through Γ. Electrons that spread over more than a quarter of the atoms are the band's, and give no value. Atoms' charges and spins, lengths and harmonic wavenumbers are r²SCAN's, the last with all but the defect's own atoms held. A free energy adds the ideal gases, those atoms' modes and an O₂'s spin states, less the chosen O's three modes for each O of the film that those atoms include or replace, and no other change in the film's vibrations or edges. To see whether the glass itself had relaxed, each of r²SCAN's forms was undone and relaxed, which can miss a gain. A form one hop away wasn't, and may include one. It's the end of a hop that was recorded, and others may end lower. In, Ga and Zn count as bonded to O, F or N within 2.65, 2.35 and 2.5 Å, and to Cl within 0.35 more. Two anions are bonded within 2.1 Å, or 2.3 with Cl. A metal's count of O leaves out an added O₂. Its bond to O is broken or made if it passes that length by 0.15 Å on both sides. Coordinates are in Å from the middle of the defect's anions, or from the O that has most of a lone hole, as are a form's distances to the chosen site and to other forms. The film's change leaves out any atom that is added or taken out, with its bonds.", "film's_making": "The film is modelled by 7 cubic, periodic and stoichiometric cells of 174 atoms, with no surface and no hydrogen of their own. A learned potential cooled each from a melt, at 10 K/ps from 1,900 to 700 K, at no pressure. 1 more of this film's cells was dropped for beginning to crystallise. r²SCAN relaxed the cells to zero pressure, though a cube keeps a shear stress of about 1 GPa, and aged them: it put a vacancy (neutral, and +2) or a proton at each O, or a hydride beside each metal atom, relaxed, undid that and relaxed again, and kept any form that was over 0.04 eV lower with no O–O or metal–metal bond. A wider search can still find lower ones. A sputtered or ALD film isn't made so, and its structure may differ.", "known_errors": "At 30 sites of ten such defects in three compositions, r²SCAN's search was repeated with up to twice the starts and other random shakes. Of their 55 forms, 51 kept their energy within 0.05 eV. The other four differed by 0.3 to 0.5 eV (20 to 35% of r²SCAN's mean gap), two each way, so a search can miss a lower form. In cells four times as large, relaxed again in r²SCAN at the lower cutoff and with no new search, 55 formation energies moved by 0.13 eV, and 39 levels by 0.12 (root mean squares; both about 9% of that gap). Those of charged added O, of two holes and of two trapped electrons moved by up to 0.5. At the same structures, 16 r²SCAN levels differed in VASP by 0.04 eV, and 47 formation energies by 0.08 (root mean squares; 3 and 6% of that gap).", "lab_check": "No energy or level of this defect in an amorphous film was compared with a measurement, so those and their trends with composition are unchecked.", "cell": {"atoms": "In48 Ga12 Zn12 O102", "side_Å": 13.24, "film's_density_g/cm³": 6.37}, "site": "cell 7, site 91, an O that was chosen beside its cell's widest void", "cell's_gap_eV": {"r²SCAN": 1.05, "HSE06": 2.12, "DD-PBE0": 2.87, "HISS": 3.0, "HSE06, relaxed": 2.22}, "charges": [{"charge": "0", "starting_structures": "27, of which 1 went to another place or bonding", "it_is": "an N₂ molecule", "bonds": ["N–N at 1.096 Å"], "its_anions": [{"atom": "N", "its_metals_(and_how_many_O_each_has)": "Zn at 2.42 Å (4 O)", "Bader_charge_e": -0.07}, {"atom": "N", "its_metals_(and_how_many_O_each_has)": "none", "Bader_charge_e": -0.02}], "from_the_chosen_site_Å": 2.53, "film's_change": {"furthest_move": "O by 0.41 Å"}, "atoms_within_3.5_Å_xyz": "N 0.02 0.44 -0.32; N -0.02 -0.44 0.32; O 0.33 0.41 2.63; Zn -1.51 0.36 -2.19; O -2.17 -1.10 -1.15; O 2.66 0.75 0.34; O 0.79 -2.37 -1.24; Zn 2.07 -0.31 1.88; Zn -1.10 -2.62 -0.93; In -1.44 2.28 1.85; O -2.04 2.62 -0.16; O 0.28 3.17 0.97; O -0.56 2.16 -2.59", "its_own_atoms'_wavenumbers_cm⁻¹": [2363, 286, 229, 166, 128, 114], "formation_energy_eV": {"r²SCAN": 0.91, "HSE06": 1.27, "DD-PBE0": 1.24, "HISS": 1.08, "HSE06, relaxed": 1.27}, "to_add_for_a_free_energy_eV": {"against": "1 bar of N₂", "100 °C": 0.59}}], "note_on_the_runs": "A run of rough relaxations has up to four, with the time of all and the steps of the longest.", "run_times": ["rough r²SCAN relaxations of a search, in our DFT code, 8 runs (174 to 176 atoms): 154 to 3,463 s each on 4 vCPUs (AMD EPYC, Intel Xeon).", "relaxations with a learned potential, and not DFT (176 atoms): 6 s on one shared H100.", "r²SCAN relaxation and single point, in our DFT code (176 atoms): 350 s on 8 vCPUs (Intel Xeon).", "single points in HSE06, DD-PBE0, HISS, with the search for lower states, in our DFT code (176 atoms): 44 s on one H100.", "HSE06 relaxation and single point, in our DFT code (176 atoms): 25 s on one H100.", "r²SCAN force constants by finite differences, in our DFT code, 2 runs (174 to 176 atoms): 236 to 337 s each on 8 vCPUs (AMD EPYC).", "the molecule N₂ in each method, with its modes, in our DFT code (2 atoms): 248 s on 8 vCPUs (Intel Xeon).", "rough r²SCAN relaxations of a search, in our DFT code (174 atoms): 11 s on one H200.", "r²SCAN relaxation and single point, in our DFT code (174 atoms): 15 s on one H200.", "single points in HSE06, DD-PBE0, HISS, with the search for lower states, in our DFT code (174 atoms): 43 s on one H200.", "HSE06 relaxation and single point, in our DFT code (174 atoms): 33 s on one H200.", "single points in r²SCAN, HSE06, DD-PBE0, HISS, with the search for lower states, in our DFT code (174 atoms): 137 s on one H200.", "single points in HSE06, with the search for lower states, in our DFT code (174 atoms): 41 s on one H200."]}